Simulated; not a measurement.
{"series": "The (001) films of MoSi2 (C11b) with both faces ending in Si that, as cut, lies 1.29 Å above the next layer, of Mo, with N on the upper face", "what_changes": "the thickness", "about": "These values are gathered from the members' own records, and the series may have further members that aren't given here. A pair of members is compared in the methods that have both. The methods disagree on it if two put it in opposite orders, each by more than any stated margin, and it's otherwise too close to tell if one is within that margin. Signs are counted likewise. A percentage is null where the mean size is within the margin. Agreement between methods doesn't show that they're right.", "quantities": [{"quantity": "the ballistic conductance per area along [010], in 1/(fΩ m²)", "methods_and_checks": ["Plane-wave DFT in VASP, for perfect, free-standing cuts through the crystal, relaxed in r²SCAN, and scaled to each other method's lattice. The cover has one atom in each repeat of the bare film, or 9.7 per nm². It's perfectly ordered, so it changes the bands but scatters nothing. Its atoms lie 3.2 Å apart, in rows that are 3.2 Å apart and run at 0° to [010] and 45° to [110]. Sizes are nominal. The ballistic conductance counts the open channels at 300 K, and isn't a resistivity. It hasn't been checked against measurements."], "members": [{"member": "0.78 nm, of Mo2NSi4", "note": "Of the bare film. In r²SCAN, PBEsol and RPBE the conductance changes by over half within 0.1 eV of the chemical potential, so a small error in the levels would move it much.", "r²SCAN": 0.499, "PBEsol": 0.54, "RPBE": 0.511}, {"member": "1.17 nm, of Mo3NSi6", "r²SCAN": 0.323, "PBEsol": 0.353, "RPBE": 0.331}], "agreement": {"margin": 0.003, "all methods": {"on_each_member's_sign": {"agree": 2, "disagree": 0}, "on_each_pair's_order": {"agree": 1, "disagree": 0}}, "PBEsol against r²SCAN": {"on_each_member's_sign": {"agree": 2, "disagree": 0}, "on_each_pair's_order": {"agree": 1, "disagree": 0}, "mean_difference": 0.0355, "mean_absolute_difference_as_percent_of_the_mean_size": 8.6, "mean_absolute_difference_in_changes_between_members_as_percent_of_their_mean_size": 6.3}, "RPBE against r²SCAN": {"on_each_member's_sign": {"agree": 2, "disagree": 0}, "on_each_pair's_order": {"agree": 1, "disagree": 0}, "mean_difference": 0.01, "mean_absolute_difference_as_percent_of_the_mean_size": 2.4, "mean_absolute_difference_in_changes_between_members_as_percent_of_their_mean_size": 2.3}}}, {"quantity": "the ballistic conductance per area along [110], in 1/(fΩ m²)", "methods_and_checks": ["Plane-wave DFT in VASP, for perfect, free-standing cuts through the crystal, relaxed in r²SCAN, and scaled to each other method's lattice. The cover has one atom in each repeat of the bare film, or 9.7 per nm². It's perfectly ordered, so it changes the bands but scatters nothing. Its atoms lie 3.2 Å apart, in rows that are 3.2 Å apart and run at 0° to [010] and 45° to [110]. Sizes are nominal. The ballistic conductance counts the open channels at 300 K, and isn't a resistivity. It hasn't been checked against measurements."], "members": [{"member": "0.78 nm, of Mo2NSi4", "note": "Of the bare film. In r²SCAN, PBEsol and RPBE the conductance changes by over half within 0.1 eV of the chemical potential, so a small error in the levels would move it much.", "r²SCAN": 0.598, "PBEsol": 0.625, "RPBE": 0.603}, {"member": "1.17 nm, of Mo3NSi6", "r²SCAN": 0.409, "PBEsol": 0.433, "RPBE": 0.418}], "agreement": {"margin": 0.003, "all methods": {"on_each_member's_sign": {"agree": 2, "disagree": 0}, "on_each_pair's_order": {"agree": 1, "disagree": 0}}, "PBEsol against r²SCAN": {"on_each_member's_sign": {"agree": 2, "disagree": 0}, "on_each_pair's_order": {"agree": 1, "disagree": 0}, "mean_difference": 0.0255, "mean_absolute_difference_as_percent_of_the_mean_size": 5.1, "mean_absolute_difference_in_changes_between_members_as_percent_of_their_mean_size": 1.6}, "RPBE against r²SCAN": {"on_each_member's_sign": {"agree": 2, "disagree": 0}, "on_each_pair's_order": {"agree": 1, "disagree": 0}, "mean_difference": 0.007, "mean_absolute_difference_as_percent_of_the_mean_size": 1.4, "mean_absolute_difference_in_changes_between_members_as_percent_of_their_mean_size": 2.1}}}, {"quantity": "the adsorption energy over half a molecule, in eV", "methods_and_checks": ["Plane-wave DFT in VASP, for perfect, free-standing cuts through the crystal, relaxed in r²SCAN, and scaled to each other method's lattice. The cover has one atom in each repeat of the bare film, or 9.7 per nm². It's perfectly ordered, so it changes the bands but scatters nothing. Its atoms lie 3.2 Å apart, in rows that are 3.2 Å apart and run at 0° to [010] and 45° to [110]. Sizes are nominal. The ballistic conductance counts the open channels at 300 K, and isn't a resistivity. It hasn't been checked against measurements."], "members": [{"member": "0.78 nm, of Mo2NSi4", "note": "Of the bare film. In r²SCAN, PBEsol and RPBE the conductance changes by over half within 0.1 eV of the chemical potential, so a small error in the levels would move it much.", "r²SCAN": -0.6, "PBEsol": -0.63, "RPBE": -0.15}, {"member": "1.17 nm, of Mo3NSi6", "r²SCAN": -0.63, "PBEsol": -0.66, "RPBE": -0.18}], "agreement": {"margin": 0.03, "all methods": {"on_each_member's_sign": {"agree": 2, "disagree": 0}, "on_each_pair's_order": {"agree": 0, "disagree": 0, "too_close_to_tell": 1}}, "PBEsol against r²SCAN": {"on_each_member's_sign": {"agree": 2, "disagree": 0}, "on_each_pair's_order": {"agree": 0, "disagree": 0, "too_close_to_tell": 1}, "mean_difference": -0.03, "mean_absolute_difference_as_percent_of_the_mean_size": 4.9, "mean_absolute_difference_in_changes_between_members_as_percent_of_their_mean_size": 0.0}, "RPBE against r²SCAN": {"on_each_member's_sign": {"agree": 2, "disagree": 0}, "on_each_pair's_order": {"agree": 0, "disagree": 0, "too_close_to_tell": 1}, "mean_difference": 0.45, "mean_absolute_difference_as_percent_of_the_mean_size": 73.2, "mean_absolute_difference_in_changes_between_members_as_percent_of_their_mean_size": 0.0}}}]}